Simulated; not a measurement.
{"formula": "Pb3SBr4", "space_group": "P2_1/m", "property": "orbital make-up of the electronic states", "method": {"name": "r²SCAN+rVV10, with Löwdin's projections of the states", "program": "our DFT code", "known_error": "In our tests on 61 crystals, our DFT code and VASP agreed within 0.05 eV on a centre and 1 point on a share nine times in ten, but another choice of orbitals often changes a share by 10 to 60% of itself, and typically moves a centre by 0.1 eV, or by 0.3 for an early metal's d and 0.7 for a metal's p."}, "notes": ["Our DFT code projects the states on free atoms' orbitals, made orthogonal by Löwdin's method, and our own script averages over energy, so counts and shares are approximate.", "A shell's centre is the mean energy of the middle 80% of its filled states, over all its element's atoms, and its marks are the means around their 10% and 90% points. Its count includes its share of the bonds, so a formally empty shell has one too.", "Energies are from the valence-band top, and states are counted down to −17 eV. A shell may have gaps between its marks, so its centre is a mean and needn't be a level. Weight in a distant band can pull a mark far out, and the centre too.", "The shares of the highest filled and the lowest empty state are means over any states that are degenerate with them. Those within 0.3 eV can differ, since a flatter band nearby can outweigh that state.", "The rest of the states lies in shells that aren't named, such as most elements' outer s, or in no orbital, as between the atoms.", "These states are calculated without spin–orbit coupling, which would split Br 4p and Pb 6p.", "The remaining notes are on the crystal's structure and ground state.", "Without spin–orbit coupling, the gap in r²SCAN+rVV10 of a halide of Tl or Pb is typically about 10% too narrow.", "With spin–orbit coupling a gap in r²SCAN+rVV10 is usually too narrow, so it needn't be nearer the real one than the gap without."], "structure": {"cell": {"a": 8.154, "b": 4.365, "c": 14.245, "beta": 101.41}, "sites": [["Pb", "2e", 0.2028, 0.25, 0.0793], ["Pb", "2e", 0.7508, 0.25, 0.5508], ["Pb", "2e", 0.7849, 0.25, 0.2198], ["S", "2e", 0.8582, 0.25, 0.0444], ["Br", "2e", 0.1583, 0.25, 0.5808], ["Br", "2e", 0.4509, 0.25, 0.8556], ["Br", "2e", 0.4524, 0.25, 0.3785], ["Br", "2e", 0.9153, 0.25, 0.7662]], "relaxed_in": "r²SCAN+rVV10", "starting_structure": "a guess, made by putting other elements into another crystal's structure, and relaxing or resizing it with learned potentials"}, "values": {"filled_shells": {"Pb 6s": {"electrons_per_atom": 2.0, "centre_eV": -6.87, "lower_mark_eV": -8.6, "upper_mark_eV": -1.4}, "Pb 6p": {"electrons_per_atom": 1.4, "centre_eV": null, "lower_mark_eV": null, "upper_mark_eV": -1.1}, "S 3p": {"electrons_per_atom": 4.7, "centre_eV": -1.7, "lower_mark_eV": null, "upper_mark_eV": -0.5}, "Br 4p": {"electrons_per_atom": 5.4, "centre_eV": -2.27, "lower_mark_eV": -3.9, "upper_mark_eV": -1.2}}, "shares_within_0.3_eV_of_the_valence_band_top_percent": {"S 3p": 61, "Br 4p": 13, "Pb 6s": 13, "Pb 6p": 12, "the rest": 1}, "shares_within_0.3_eV_of_the_conduction_band_bottom_percent": {"Pb 6p": 80, "Br 4p": 5, "S 3p": 2, "Pb 6s": 1, "the rest": 12}, "shares_of_the_highest_filled_state_percent": {"S 3p": 63, "Br 4p": 15, "Pb 6s": 12, "Pb 6p": 8, "the rest": 1}, "shares_of_the_lowest_empty_state_percent": {"Pb 6p": 82, "Br 4p": 2, "S 3p": 2, "Pb 6s": 1, "the rest": 13}}, "ground_state": {"method": "r²SCAN+rVV10", "program": "our DFT code", "energy_above_hull_meV_per_atom": 0, "magnetic_order": "none"}, "notes_on_the_results": {"notes": ["Part of Pb 6p lies far down, among the s bands, which pull its lower mark down to −13.5 eV, and can pull its centre too, which comes out at −3.88 eV, so neither is given as a value.", "Part of S 3p lies far down, among the s bands, which pull its lower mark down to −5.5 eV, so that isn't given as a value."]}, "run_times": {"this_property": ["Our DFT code, r²SCAN+rVV10 single point with density of states (16 atoms, 72 k-points, 364-point k-mesh for the density of states): 69 s on 16 vCPUs (Intel Xeon)."]}}